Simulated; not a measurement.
{"material": "P6₃mc CdSe(11-20) on P2₁/c La₂SiO₅(100)", "family": "junctions of semiconductors and insulators", "design": {"substrate": "La2SiO5", "film": "CdSe", "fit": 1}, "method": "One abrupt interface between two stoichiometric slabs in vacuum, at 0 K, with the film strained to the substrate. Indices are on the axes of each space group's standard setting. Each crystal was relaxed beforehand in r²SCAN+rVV10 in VASP. The learned potential PET-MAD ranked its faces and endings, and with D3 chose the arrangement, and but for magnetic metals and some other magnets set the film's thinning and inner displacements and each slab's far face, which DFT holds as they are. r²SCAN+rVV10 in our DFT code (PAW, 480 eV, dipole correction) relaxed up to 6 Å on each side of the interface, and the same atoms of each slab alone, for up to three pairs of endings. The values are those of the pair with the highest work of separation less the cost of its two cuts, which is the potential's less what the bare slabs gain in DFT. Band edges are those of the unstrained bulk crystals in HSE06, plus any spin–orbit shift from r²SCAN in VASP, lined up by the atoms' potentials in each slab's middle, and followed to the interface along any field there.", "check_against_measurements": {"summary": "The valence offsets were compared with published measurements on 103 pairs, whatever face was measured, and the conduction offsets on 40, many of them derived from measured gaps. They were 0.91 and 0.93 eV off (root mean square). Half of the valence offsets were within 0.38 eV, but 19 missed by over 1 eV, and the worst by 3.9 eV. Sorted afterwards, those with a face that is said to be made neutral by a partly filled plane, or with a warning of a field, did no better than predicting no change, and those with a gap of over 6 eV were about 1.2 eV off. The work and the dipole are unchecked. About a fifth of the library was added after this comparison: most of its magnets, ordered alloys and semimetals, every crystal of over 24 atoms, and those with Pr, Nd or a noble gas.", "properties": {"valence offset": {"bar": "missed, with a mean error in a change of 0.92 eV, against a bar of 0.35 and 1.76 for predicting no change", "least_change_taken_as_resolved": "0.95 eV"}, "conduction offset": {"bar": "missed, with a mean error in a change of 0.70 eV, against a bar of 0.35 and 1.42 for predicting no change", "least_change_taken_as_resolved": "0.95 eV"}}}, "warnings": ["Only those faces of La₂SiO₅ that have small cells were tried, so it may have one of lower energy.", "Nothing tests how far the two crystals would react in time, or whether this interface could be grown. Other faces, endings or oxygen contents can give very different values."], "substrate": {"formula": "La2SiO5", "space_group": "P2_1/c", "lattice_lengths_A": [9.279, 7.502, 7.012], "face": "(100)", "cells_in_the_ending": 1, "outer_planes_before_relaxing": "La₂O₂, O₂ at 0.4 Å, Si₂O₂ at 1.0 Å, O₄ at 2.6 Å", "on_the_relaxed_bare_face": "each element's outermost atom lies at a depth of 0.0 Å for O, 0.1 Å for La and 0.6 Å for Si", "hse06_gap_eV": 6.24, "r2scan_rvv10_gap_without_spin_orbit_coupling_eV": 5.07, "spin_orbit_coupling_included": true, "bare_ionisation_energy_eV": 6.04, "bare_electron_affinity_eV": -0.2}, "film": {"formula": "CdSe", "space_group": "P6_3mc", "lattice_lengths_A": [4.328, 4.328, 7.049], "face": "(11-20)", "cells_in_the_ending": 1, "outer_planes_before_relaxing": "Cd₂Se₂, Cd₂Se₂ at 2.2 Å", "on_the_relaxed_bare_face": "each element's outermost atom lies at a depth of 0.0 Å for Se and 0.7 Å for Cd", "note": "The lattice lengths are the unstrained crystal's, and the bare levels the strained film's.", "hse06_gap_eV": 1.46, "r2scan_rvv10_gap_without_spin_orbit_coupling_eV": 1.08, "spin_orbit_coupling_included": true, "bare_ionisation_energy_eV": 6.13, "bare_electron_affinity_eV": 4.68}, "fit": "1 cell of CdSe(11-20) on 1 of La₂SiO₅(100), with [0001] along [001], in 52.6 Å² and 140 atoms; the film is strained by +0.1% and −0.5% in the plane and +0.3% along its normal", "values": {"valence_offset_eV": 1.84, "conduction_offset_eV": -2.94, "work_of_separation_J_per_m2": 0.75, "shortest_distance_across_A": 2.36, "interface_dipole_eV": 1.93, "alignment": "straddling (type I), with the lower conduction edge in CdSe and the higher valence edge in CdSe"}, "standard_errors": {}, "definitions": {"valence_offset_eV": "The film's valence edge less the substrate's.", "conduction_offset_eV": "The film's conduction edge less the substrate's.", "work_of_separation_J_per_m2": "The energy to part the interface into two relaxed slabs, with the film still strained.", "shortest_distance_across_A": "The shortest distance between an atom of the substrate and one of the film.", "interface_dipole_eV": "How far joining raises the film's levels against the substrate's, from where a common vacuum level puts them."}, "search": ["the learned potential PET-MAD, with D3's dispersion, relaxed 32 placings, and has a work of separation of 0.72 J/m² for this one", "La₂SiO₅ ends, before relaxing and in one cell of its face, in La₂O₂, O₂ at 0.4 Å, Si₂O₂ at 1.0 Å, O₄ at 2.6 Å", "CdSe ends, before relaxing and in one cell of its face, in Cd₂Se₂, Cd₂Se₂ at 2.2 Å"], "other_endings": [], "bonding": "shortest distance across 2.36 Å (Cd–O, the film's atom first); contacts within 1.17 times their covalent radii and 0.7 Å of both atoms' shortest: Cd–O 3.8 per nm² at 2.36 Å, Se–La 3.8 per nm² at 3.13 Å", "structure": {"cell_A": [[7.012, 0.0, 0.0], [0.0, 7.502, 0.0], [0.0, 0.0, 61.44]], "symbols": "O O La La O O Si Si O O O O O O La La La La O O O O O O Si Si O O La La O O O O La La O O Si Si O O O O O O La La La La O O O O O O Si Si O O La La O O O O La La O O Si Si O O O O O O La La La La O O O O O O Si Si O O La La O O Cd Cd Se Se Cd Cd Se Se Cd Cd Se Se Cd Cd Se Se Cd Cd Se Se Cd Cd Se Se Cd Cd Se Se Cd Cd Se Se Cd Cd Se Se Cd Cd Se Se Cd Cd Se Se", "substrate_atoms": 96, "positions_from_the_learned_potential_A": [[3.19, 2.06, 6.61], [6.69, 1.68, 6.62], [3.08, 4.42, 6.59], [6.58, 6.83, 6.58], [5.38, 4.18, 6.57], [1.88, 7.06, 6.57], [3.0, 0.57, 7.2], [6.5, 3.17, 7.2], [0.81, 4.18, 7.23], [4.32, 7.07, 7.23], [2.75, 0.82, 8.84], [6.26, 2.93, 8.85], [3.13, 4.63, 8.84], [6.64, 6.61, 8.84], [0.79, 4.69, 9.72], [4.3, 6.56, 9.72], [4.02, 2.74, 9.97], [0.52, 1.01, 9.96], [1.76, 2.82, 10.85], [5.26, 0.93, 10.85], [2.02, 6.49, 10.92], [5.53, 4.76, 10.92], [4.12, 3.22, 12.43], [0.61, 0.53, 12.43], [1.83, 6.92, 12.48], [5.33, 4.34, 12.48], [6.6, 3.47, 13.06], [3.09, 0.28, 13.06], [1.92, 2.6, 13.28], [5.43, 1.15, 13.28], [1.59, 5.65, 13.44], [5.09, 5.61, 13.44], [0.29, 1.86, 15.07], [3.79, 1.89, 15.07], [6.96, 4.91, 15.23], [3.46, 6.35, 15.23], [2.29, 4.03, 15.44], [5.79, 7.22, 15.44], [0.05, 0.58, 16.02], [3.55, 3.17, 16.02], [4.77, 4.28, 16.07], [1.26, 6.97, 16.07], [6.86, 0.99, 17.6], [3.36, 2.76, 17.6], [0.12, 4.7, 17.65], [3.62, 6.55, 17.65], [4.86, 4.69, 18.55], [1.36, 6.57, 18.55], [1.06, 2.82, 18.75], [4.57, 0.94, 18.75], [5.81, 2.8, 19.64], [2.3, 0.95, 19.64], [6.07, 6.51, 19.7], [2.57, 4.74, 19.7], [1.16, 3.22, 21.22], [4.66, 0.53, 21.22], [5.88, 6.92, 21.28], [2.37, 4.34, 21.28], [3.64, 3.47, 21.85], [0.13, 0.28, 21.85], [5.97, 2.6, 22.07], [2.47, 1.15, 22.07], [5.64, 5.65, 22.23], [2.13, 5.61, 22.23], [4.34, 1.86, 23.86], [0.83, 1.89, 23.86], [4.0, 4.91, 24.02], [0.5, 6.35, 24.02], [6.34, 4.03, 24.24], [2.83, 7.22, 24.24], [4.1, 0.58, 24.82], [0.59, 3.17, 24.82], [1.8, 4.28, 24.87], [5.31, 6.97, 24.87], [3.88, 1.01, 26.37], [0.38, 2.74, 26.37], [4.16, 4.7, 26.46], [0.65, 6.55, 26.46], [1.92, 4.78, 27.39], [5.43, 6.47, 27.38], [5.1, 2.77, 27.53], [1.59, 0.98, 27.53], [2.74, 2.85, 28.44], [6.25, 0.9, 28.44], [3.24, 6.82, 28.46], [6.74, 4.43, 28.46], [5.04, 3.24, 29.96], [1.54, 0.51, 29.97], [2.79, 6.93, 30.05], [6.3, 4.32, 30.05], [0.35, 3.52, 31.03], [3.86, 0.22, 31.03], [2.74, 3.1, 30.74], [6.25, 0.65, 30.74], [2.45, 5.39, 30.41], [5.96, 5.85, 30.41], [6.72, 4.8, 54.17], [3.21, 6.44, 54.18], [4.32, 4.23, 54.87], [0.81, 7.01, 54.87], [0.06, 0.63, 52.63], [3.57, 3.11, 52.63], [4.4, 0.59, 52.53], [0.9, 3.15, 52.53], [0.06, 4.38, 50.34], [3.56, 6.86, 50.34], [4.42, 4.35, 50.41], [0.91, 6.89, 50.41], [0.09, 0.62, 48.22], [3.59, 3.13, 48.22], [4.45, 0.62, 48.22], [0.94, 3.12, 48.22], [0.09, 4.37, 46.05], [3.59, 6.88, 46.05], [4.45, 4.37, 46.05], [0.94, 6.87, 46.05], [0.09, 0.62, 43.88], [3.59, 3.13, 43.88], [4.45, 0.62, 43.88], [0.94, 3.12, 43.88], [0.09, 4.37, 41.71], [3.59, 6.88, 41.71], [4.45, 4.37, 41.71], [0.94, 6.87, 41.71], [0.09, 0.62, 39.53], [3.59, 3.13, 39.53], [4.45, 0.62, 39.53], [0.94, 3.12, 39.53], [0.11, 4.35, 37.35], [3.62, 6.89, 37.35], [4.47, 4.39, 37.4], [0.97, 6.85, 37.4], [0.05, 0.64, 35.33], [3.56, 3.1, 35.33], [4.42, 0.6, 35.13], [0.92, 3.14, 35.13], [6.99, 4.58, 33.11], [3.49, 6.66, 33.11], [4.39, 4.22, 33.12], [0.88, 7.02, 33.12]], "relaxed_positions_A": [[3.19, 2.06, 6.61], [6.69, 1.68, 6.62], [3.08, 4.42, 6.59], [6.58, 6.83, 6.58], [5.38, 4.18, 6.57], [1.88, 7.06, 6.57], [3.0, 0.57, 7.2], [6.5, 3.17, 7.2], [0.81, 4.18, 7.23], [4.32, 7.07, 7.23], [2.75, 0.82, 8.84], [6.26, 2.93, 8.85], [3.13, 4.63, 8.84], [6.64, 6.61, 8.84], [0.79, 4.69, 9.72], [4.3, 6.56, 9.72], [4.02, 2.74, 9.97], [0.52, 1.01, 9.96], [1.76, 2.82, 10.85], [5.26, 0.93, 10.85], [2.02, 6.49, 10.92], [5.53, 4.76, 10.92], [4.12, 3.22, 12.43], [0.61, 0.53, 12.43], [1.83, 6.92, 12.48], [5.33, 4.34, 12.48], [6.6, 3.47, 13.06], [3.09, 0.28, 13.06], [1.92, 2.6, 13.28], [5.43, 1.15, 13.28], [1.59, 5.65, 13.44], [5.09, 5.61, 13.44], [0.29, 1.86, 15.07], [3.79, 1.89, 15.07], [6.96, 4.91, 15.23], [3.46, 6.35, 15.23], [2.29, 4.03, 15.44], [5.79, 7.22, 15.44], [0.05, 0.58, 16.02], [3.55, 3.17, 16.02], [4.77, 4.28, 16.07], [1.26, 6.97, 16.07], [6.86, 0.99, 17.6], [3.36, 2.76, 17.6], [0.12, 4.7, 17.65], [3.62, 6.55, 17.65], [4.86, 4.69, 18.55], [1.36, 6.57, 18.55], [1.06, 2.82, 18.75], [4.57, 0.94, 18.75], [5.81, 2.8, 19.64], [2.3, 0.95, 19.64], [6.07, 6.51, 19.7], [2.57, 4.74, 19.7], [1.16, 3.22, 21.22], [4.66, 0.53, 21.22], [5.88, 6.92, 21.28], [2.37, 4.34, 21.28], [3.64, 3.47, 21.85], [0.13, 0.28, 21.85], [5.97, 2.6, 22.07], [2.47, 1.15, 22.07], [5.64, 5.65, 22.23], [2.13, 5.61, 22.23], [4.34, 1.86, 23.86], [0.83, 1.89, 23.86], [4.0, 4.91, 24.02], [0.5, 6.35, 24.02], [6.34, 4.03, 24.24], [2.83, 7.22, 24.24], [4.1, 0.58, 24.82], [0.59, 3.17, 24.82], [1.8, 4.28, 24.87], [5.31, 6.97, 24.87], [3.89, 1.0, 26.38], [0.38, 2.75, 26.38], [4.16, 4.69, 26.47], [0.66, 6.56, 26.47], [1.92, 4.77, 27.37], [5.42, 6.48, 27.37], [5.11, 2.78, 27.55], [1.6, 0.97, 27.55], [2.76, 2.86, 28.45], [6.27, 0.89, 28.45], [3.23, 6.8, 28.49], [6.74, 4.46, 28.49], [5.07, 3.22, 30.0], [1.56, 0.53, 30.0], [2.8, 6.93, 30.08], [6.31, 4.32, 30.08], [0.37, 3.51, 31.06], [3.87, 0.24, 31.06], [2.76, 3.08, 30.74], [6.26, 0.66, 30.74], [2.47, 5.41, 30.5], [5.97, 5.84, 30.5], [6.67, 4.8, 54.23], [3.16, 6.44, 54.23], [4.26, 4.23, 54.93], [0.76, 7.01, 54.93], [0.01, 0.63, 52.68], [3.52, 3.11, 52.68], [4.35, 0.59, 52.59], [0.85, 3.15, 52.58], [0.0, 4.38, 50.4], [3.51, 6.86, 50.4], [4.36, 4.35, 50.47], [0.86, 6.89, 50.47], [0.03, 0.62, 48.28], [3.54, 3.13, 48.28], [4.4, 0.62, 48.28], [0.89, 3.12, 48.28], [0.03, 4.37, 46.1], [3.54, 6.88, 46.1], [4.4, 4.37, 46.1], [0.89, 6.87, 46.1], [0.03, 0.62, 43.93], [3.54, 3.13, 43.93], [4.4, 0.62, 43.93], [0.89, 3.12, 43.93], [0.03, 4.37, 41.76], [3.54, 6.88, 41.76], [4.4, 4.37, 41.76], [0.89, 6.87, 41.76], [0.03, 0.62, 39.59], [3.54, 3.13, 39.59], [4.4, 0.62, 39.59], [0.89, 3.12, 39.59], [0.07, 4.36, 37.4], [3.58, 6.89, 37.4], [4.43, 4.38, 37.46], [0.92, 6.87, 37.46], [0.02, 0.67, 35.38], [3.53, 3.08, 35.38], [4.39, 0.58, 35.18], [0.88, 3.17, 35.18], [6.97, 4.6, 33.11], [3.47, 6.64, 33.11], [4.37, 4.2, 33.18], [0.87, 7.05, 33.18]], "largest_force_eV_per_A": 0.06}, "run_times": ["structure search with the learned potential PET-MAD and D3 (140 atoms): 263 s on 16 vCPUs (AMD EPYC).", "r²SCAN+rVV10 potentials and edges of a bulk crystal in our DFT code, 2 runs (4 to 32 atoms): 6 to 19 s each on 16 vCPUs (AMD EPYC, Intel Xeon).", "HSE06 band edges of a bulk crystal in our DFT code (32 atoms): 12 s on 60 vCPUs (AMD EPYC).", "HSE06 band edges of a bulk crystal in our DFT code (4 atoms): 26 s on 16 vCPUs (Intel Xeon).", "r²SCAN+rVV10 relaxation of a slab in our DFT code, 3 runs (44 to 140 atoms): 20 to 577 s each on 16 vCPUs (Intel Xeon).", "r²SCAN+rVV10 single point of a slab in our DFT code, 3 runs (44 to 140 atoms): 67 to 665 s each on 16 vCPUs (Intel Xeon)."]}